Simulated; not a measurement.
{"formula": "Tl2Ac2Ti3O10", "space_group": "I4/mmm", "property": "band gap", "method": {"name": "HSE06, without phonons or spin–orbit coupling, but for the values that name the coupling", "program": "dft", "known_error": "In our tests on 25 oxides of early transition metals to which it gave 2 to 4 eV, HSE06 missed the measured gap, mostly an edge of absorption, by 0.4 eV on average, and was usually too wide."}, "notes": ["HSE06's band edges were sought on its k-mesh, at points where the ground state's bands lie at or near their edges, and where its own levels pointed to a narrower gap. So a place that symmetry doesn't fix is usually taken from those bands, and is only rough.", "The change that spin–orbit coupling makes to the gap is from HSE06 made self-consistent with it.", "Coordinates of k are in the reciprocal axes of the conventional cell."], "values": {"band_gap_eV": 2.57, "gap_type": "indirect", "valence_top_at": "near k = (0.45, 0, 0.05)", "conduction_bottom_at": "zone-boundary point k = (0, 0, 1)", "least_direct_gap_eV": 3.52, "least_direct_gap_at": "Γ", "band_gap_with_spin_orbit_eV": 2.55, "least_direct_gap_with_spin_orbit_eV": 3.45}, "structure": {"cell": {"a": 3.897, "c": 31.26}, "sites": [["Tl", "4e", 0, 0, 0.2906], ["Ac", "4e", 0, 0, 0.4308], ["Ti", "2a", 0, 0, 0], ["Ti", "4e", 0, 0, 0.1373], ["O", "4c", 0, 0.5, 0], ["O", "4e", 0, 0, 0.0617], ["O", "4e", 0, 0, 0.193], ["O", "8g", 0, 0.5, 0.1247]], "relaxed_in": "r²SCAN+rVV10", "starting_structure": "a guess, made by putting other elements into another crystal's structure, and relaxing or resizing it with learned potentials"}, "ground_state": {"method": "r²SCAN+rVV10", "program": "dft", "energy_above_hull_meV_per_atom": 0, "band_gap_eV": 1.78, "band_gap_with_spin_orbit_eV": 1.76, "magnetic_order": "none"}, "run_times": {"this_property": ["HSE06 single point with band energies (17 atoms, 49 k-points, bands at 3 k-points): 27 s on 32 vCPUs (Intel Xeon).", "HSE06 single point with band energies (17 atoms, 25 k-points, bands at 2 k-points): 15 s on 16 vCPUs (AMD EPYC).", "HSE06+SOC single point with band energies (17 atoms, 25 k-points, bands at 2 k-points): 5.9 min on 32 vCPUs (Intel Xeon).", "Together these used 3.5 vCPU-hours."]}}